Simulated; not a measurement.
{"material": "P4₂/mnm FeGa₃(101) on Fm-3m HfO₂(110)", "family": "junctions of semiconductors and insulators", "design": {"substrate": "HfO2 Fm-3m", "film": "FeGa3", "fit": 1}, "method": "One abrupt interface between two stoichiometric slabs in vacuum, at 0 K, with the film strained to the substrate. Indices are on the axes of each space group's standard setting. Each crystal was relaxed beforehand in r²SCAN+rVV10 in VASP. The learned potential PET-MAD ranked its faces and endings, and with D3 chose the arrangement, and but for magnetic metals and some other magnets set the film's thinning and inner displacements and each slab's far face, which DFT holds as they are. r²SCAN+rVV10 in our DFT code (PAW, 480 eV, dipole correction) relaxed up to 6 Å on each side of the interface, and the same atoms of each slab alone, for up to three pairs of endings. The values are those of the pair with the highest work of separation less the cost of its two cuts, which is the potential's less what the bare slabs gain in DFT. Band edges are those of the unstrained bulk crystals in HSE06, plus any spin–orbit shift from r²SCAN in VASP, lined up by the atoms' potentials in each slab's middle, and followed to the interface along any field there.", "check_against_measurements": {"summary": "The valence offsets were compared with published measurements on 103 pairs, whatever face was measured, and the conduction offsets on 40, many of them derived from measured gaps. They were 0.91 and 0.93 eV off (root mean square). Half of the valence offsets were within 0.38 eV, but 19 missed by over 1 eV, and the worst by 3.9 eV. Sorted afterwards, those with a face that is said to be made neutral by a partly filled plane, or with a warning of a field, did no better than predicting no change, and those with a gap of over 6 eV were about 1.2 eV off. The work and the dipole are unchecked. About a fifth of the library was added after this comparison: most of its magnets, ordered alloys and semimetals, every crystal of over 24 atoms, and those with Pr, Nd or a noble gas.", "properties": {"valence offset": {"bar": "missed, with a mean error in a change of 0.92 eV, against a bar of 0.35 and 1.76 for predicting no change", "least_change_taken_as_resolved": "0.95 eV"}, "conduction offset": {"bar": "missed, with a mean error in a change of 0.70 eV, against a bar of 0.35 and 1.42 for predicting no change", "least_change_taken_as_resolved": "0.95 eV"}}}, "known_limit": "Our DFT code often warns that a k-mesh, which is shifted off Γ, lacks the crystal's symmetry. For 107 bulk crystals with that warning, the HSE06 gaps were within 0.1 eV of VASP's. Its effect on the slabs is untested.", "warnings": ["Nothing tests how far the two crystals would react in time, or whether this interface could be grown. Other faces, endings or oxygen contents can give very different values."], "caution": "Some of these results are doubtful; see the notes after them.", "substrate": {"formula": "HfO2", "space_group": "Fm-3m", "lattice_lengths_A": [5.038, 5.038, 5.038], "face": "(110)", "cells_in_the_ending": 1, "outer_planes_before_relaxing": "HfO₂, HfO₂ at 1.8 Å", "on_the_relaxed_bare_face": "each element's outermost atom lies at a depth of 0.0 Å for O and 0.3 Å for Hf", "hse06_gap_eV": 5.43, "r2scan_rvv10_gap_without_spin_orbit_coupling_eV": 4.29, "spin_orbit_coupling_included": true, "bare_ionisation_energy_eV": 6.61, "bare_electron_affinity_eV": 1.18}, "film": {"formula": "FeGa3", "space_group": "P4_2/mnm", "lattice_lengths_A": [6.168, 6.168, 6.461], "face": "(101)", "cells_in_the_ending": 1, "outer_planes_before_relaxing": "Ga, Ga₂ at 0.4 Å, Fe₂ at 0.7 Å, Ga₂ at 1.7 Å (the cut goes through a plane of Ga₂, and leaves it partly filled, with Ga)", "on_the_relaxed_bare_face": "each element's outermost atom lies at a depth of 0.0 Å for Ga and 0.5 Å for Fe", "note": "The lattice lengths are the unstrained crystal's, and the bare levels the strained film's.", "hse06_gap_eV": 0.92, "r2scan_rvv10_gap_without_spin_orbit_coupling_eV": 0.58, "spin_orbit_coupling_included": true, "bare_ionisation_energy_eV": 4.78, "bare_electron_affinity_eV": 3.86}, "fit": "1 cell of FeGa₃(101) on 3 of HfO₂(110), with [010] along [1-1-2], in 53.8 Å² and 179 atoms; the film is strained by +0.0% and −2.3% in the plane and +0.7% along its normal", "values": {"valence_offset_eV": 3.27, "conduction_offset_eV": -1.24, "work_of_separation_J_per_m2": 1.46, "shortest_distance_across_A": 1.86, "interface_dipole_eV": 1.43, "alignment": "straddling (type I), with the lower conduction edge in FeGa₃ and the higher valence edge in FeGa₃"}, "standard_errors": {}, "definitions": {"valence_offset_eV": "The film's valence edge less the substrate's.", "conduction_offset_eV": "The film's conduction edge less the substrate's.", "work_of_separation_J_per_m2": "The energy to part the interface into two relaxed slabs, with the film still strained.", "shortest_distance_across_A": "The shortest distance between an atom of the substrate and one of the film.", "interface_dipole_eV": "How far joining raises the film's levels against the substrate's, from where a common vacuum level puts them."}, "search": ["the learned potential PET-MAD, with D3's dispersion, relaxed 48 placings of 3 pairs of endings, and has a work of separation of 1.58 J/m² for this one", "HfO₂ ends, before relaxing and in one cell of its face, in HfO₂, HfO₂ at 1.8 Å", "FeGa₃ ends, before relaxing and in one cell of its face, in Ga, Ga₂ at 0.4 Å, Fe₂ at 0.7 Å, Ga₂ at 1.7 Å (the cut goes through a plane of Ga₂, and leaves it partly filled, with Ga)"], "other_endings": ["in the same DFT with FeGa₃ ending in Ga, Ga₂ at 0.5 Å, Fe₂ at 1.5 Å, Ga₂ at 1.9 Å (the cut goes through a plane of Ga₂, and leaves it partly filled, with Ga), which ranks 0.05 J/m² behind: valence offset +3.17 eV, conduction offset −1.34 eV, dipole +1.54 eV and work of separation 1.26 J/m², with a bare ionisation energy of 4.99 eV for FeGa₃ and Ga–O nearest across (its joined cell's furthest atom, of Ga, moved 1.33 Å; less sure, for next to no gap in the joined cell, states deep in a bare slab's gap, a rearranged joined cell and a rearranged bare slab)", "in the same DFT with FeGa₃ ending in Ga, Ga at 0.5 Å, Ga at 1.0 Å, Fe₂ at 2.0 Å (the cut goes through a plane of Ga₂, and leaves it partly filled, with Ga), which ranks 0.12 J/m² behind: valence offset +3.27 eV, conduction offset −1.24 eV, dipole +1.53 eV and work of separation 1.18 J/m², with a bare ionisation energy of 4.87 eV for FeGa₃ and Ga–O nearest across (its joined cell's furthest atom, of Ga, moved 2.30 Å; less sure, for next to no gap in the joined cell, states deep in a bare slab's gap and a rearranged joined cell)"], "bonding": "shortest distance across 1.86 Å (Ga–O, the film's atom first); contacts within 1.17 times their covalent radii and 0.7 Å of both atoms' shortest: Ga–O 3.7 per nm² at 1.86–1.91 Å, Fe–O 1.9 per nm² at 2.18 Å, Fe–Hf 3.7 per nm² at 2.57–2.81 Å, Ga–Hf 3.7 per nm² at 2.89–3.24 Å", "structure": {"cell_A": [[3.562, 5.038, 0.0], [-7.125, 5.038, 0.0], [0.0, 0.0, 56.0]], "symbols": "Hf O O Hf O O Hf O O Hf O O Hf O O Hf O O Hf O O Hf O O Hf O O Hf O O Hf O O Hf O O Hf O O Hf O O Hf O O Hf O O Hf O O Hf O O Hf O O Hf O O Hf O O Hf O O Hf O O Hf O O Hf O O Hf O O Hf O O Hf O O Hf O O Hf O O Hf O O Hf O O Hf O O Ga Ga Ga Fe Fe Ga Ga Ga Ga Ga Ga Fe Fe Ga Ga Ga Ga Ga Ga Fe Fe Ga Ga Ga Ga Ga Ga Fe Fe Ga Ga Ga Ga Ga Ga Fe Fe Ga Ga Ga Ga Ga Ga Fe Fe Ga Ga Ga Ga Ga Ga Fe Fe Ga Ga Ga Ga Ga Ga Fe Fe Ga Ga Ga Ga Ga Ga Fe Fe Ga Ga Ga Ga Ga Ga Fe Fe Ga Ga Ga", "substrate_atoms": 99, "positions_from_the_learned_potential_A": [[0.0, 5.03, 7.32], [-1.78, 6.25, 7.07], [-5.34, 3.82, 7.07], [-1.78, 7.55, 8.72], [-3.56, 3.76, 8.89], [-3.56, 6.3, 8.89], [-3.56, 5.04, 10.75], [-1.78, 6.3, 10.67], [-5.34, 3.78, 10.67], [-1.78, 7.56, 12.46], [-3.56, 8.82, 12.46], [-0.0, 6.3, 12.46], [-3.56, 5.04, 14.24], [-1.78, 6.3, 14.24], [-1.78, 8.82, 14.24], [-1.78, 7.56, 16.02], [-3.56, 8.82, 16.02], [-3.56, 6.3, 16.02], [-3.56, 5.04, 17.8], [-1.78, 6.3, 17.8], [-1.78, 8.82, 17.8], [-1.78, 7.56, 19.58], [-3.56, 8.82, 19.58], [-3.56, 6.3, 19.58], [-3.56, 5.14, 21.29], [-1.77, 6.41, 21.36], [-5.26, 3.89, 21.51], [-1.86, 7.57, 23.12], [-3.7, 8.59, 22.98], [-3.34, 6.04, 23.28], [-3.23, 4.9, 25.16], [-1.38, 5.88, 25.57], [-2.62, 8.0, 25.09], [-3.56, 5.03, 7.32], [-5.34, 6.25, 7.07], [1.78, 3.82, 7.07], [-5.34, 7.55, 8.72], [-3.56, 8.8, 8.89], [0.0, 1.26, 8.89], [3.56, 5.04, 10.75], [-5.34, 6.3, 10.67], [1.78, 3.78, 10.67], [1.78, 2.52, 12.46], [0.0, 3.78, 12.46], [-3.56, 6.3, 12.46], [-0.0, 0.0, 14.24], [-5.34, 6.3, 14.24], [1.78, 3.78, 14.24], [1.78, 2.52, 16.02], [-0.0, 3.78, 16.02], [-0.0, 1.26, 16.02], [0.0, 0.0, 17.8], [-5.34, 6.3, 17.8], [1.78, 3.78, 17.8], [1.78, 2.52, 19.58], [0.0, 3.78, 19.58], [-0.0, 1.26, 19.58], [3.49, 5.01, 21.34], [-5.33, 6.41, 21.48], [1.77, 3.98, 21.15], [-5.32, 7.13, 23.45], [0.11, 3.52, 23.01], [-0.18, 1.06, 23.34], [-3.71, 9.74, 24.9], [-5.28, 5.58, 24.81], [1.72, 3.42, 25.0], [-3.56, 10.07, 7.32], [1.78, 6.25, 7.07], [-1.78, 3.82, 7.07], [-1.78, 2.52, 8.72], [0.0, 3.76, 8.89], [0.0, 6.3, 8.89], [-0.0, 5.04, 10.75], [-1.78, 1.26, 10.67], [-1.78, 3.78, 10.67], [-1.78, 2.52, 12.46], [-3.56, 3.78, 12.46], [-0.0, 1.26, 12.46], [0.0, 5.04, 14.24], [-1.78, 1.26, 14.24], [-1.78, 3.78, 14.24], [-1.78, 2.52, 16.02], [-3.56, 3.78, 16.02], [0.0, 6.3, 16.02], [-0.0, 5.04, 17.8], [-1.78, 1.26, 17.8], [-1.78, 3.78, 17.8], [-1.78, 2.52, 19.58], [-3.56, 3.78, 19.58], [0.0, 6.3, 19.58], [0.05, 5.01, 21.33], [-1.76, 1.38, 21.38], [-1.9, 3.88, 21.57], [-1.8, 2.51, 23.15], [-3.65, 3.46, 23.72], [0.08, 6.07, 23.22], [0.15, 4.72, 24.76], [1.72, 5.88, 25.53], [-1.49, 3.46, 25.02], [-4.7, 5.8, 48.93], [-1.87, 6.39, 48.58], [1.14, 3.32, 48.75], [-3.74, 7.84, 48.36], [-0.91, 4.3, 48.35], [-1.07, 2.27, 47.33], [-1.86, 8.85, 47.39], [-2.81, 4.31, 47.05], [2.75, 4.63, 47.05], [-4.15, 6.74, 46.38], [0.09, 5.17, 46.49], [-1.48, 1.06, 45.38], [-4.38, 4.52, 45.35], [0.11, 7.44, 45.02], [-6.32, 5.9, 45.01], [-0.78, 3.18, 44.68], [-2.57, 8.2, 44.65], [1.89, 3.9, 44.33], [-2.36, 5.42, 44.36], [-0.07, 5.26, 43.96], [-4.31, 6.83, 43.96], [-4.5, 4.63, 42.91], [-1.63, 1.17, 42.92], [1.07, 1.84, 42.42], [-0.71, 6.88, 42.42], [-0.48, 4.1, 41.94], [-3.35, 7.56, 41.93], [-4.89, 3.46, 40.89], [-0.66, 1.89, 40.88], [-3.29, 9.86, 40.54], [-2.6, 3.27, 40.52], [-4.19, 5.56, 40.18], [1.15, 5.57, 40.18], [-1.52, 6.31, 39.81], [1.35, 2.83, 39.84], [-3.48, 7.66, 39.47], [-0.59, 4.2, 39.47], [-0.77, 1.99, 38.41], [-5.02, 3.57, 38.42], [-2.32, 4.25, 37.93], [-4.1, 9.28, 37.93], [-3.88, 6.5, 37.45], [0.38, 4.92, 37.44], [-1.16, 0.83, 36.4], [-4.06, 4.29, 36.39], [0.44, 7.22, 36.04], [-6.0, 5.67, 36.03], [-0.46, 2.93, 35.69], [-2.25, 7.97, 35.69], [2.21, 3.67, 35.32], [-2.04, 5.23, 35.34], [0.24, 5.03, 34.97], [-3.99, 6.6, 34.97], [-4.17, 4.4, 33.92], [-1.3, 0.93, 33.93], [-5.72, 6.65, 33.44], [-0.37, 6.65, 33.44], [-0.15, 3.86, 32.95], [-3.02, 7.32, 32.94], [-1.02, 8.26, 31.92], [-0.33, 1.67, 31.89], [-2.99, 9.62, 31.49], [-2.28, 3.05, 31.51], [-3.88, 5.31, 31.22], [1.51, 5.33, 31.23], [-1.22, 6.07, 30.88], [1.65, 2.56, 30.82], [-3.19, 7.42, 30.47], [-0.25, 3.99, 30.47], [-0.45, 1.77, 29.31], [-1.17, 8.34, 29.45], [-1.9, 4.15, 28.9], [-3.88, 8.83, 28.72], [-3.52, 6.16, 28.54], [0.79, 4.88, 28.59], [2.61, 5.59, 27.38], [-3.75, 4.1, 27.53], [-2.08, 2.54, 26.83], [-5.75, 5.34, 27.29], [-1.36, 7.57, 26.41]], "relaxed_positions_A": [[0.0, 5.03, 7.32], [-1.78, 6.25, 7.07], [-5.34, 3.82, 7.07], [-1.78, 7.55, 8.72], [-3.56, 3.76, 8.89], [-3.56, 6.3, 8.89], [-3.56, 5.04, 10.75], [-1.78, 6.3, 10.67], [-5.34, 3.78, 10.67], [-1.78, 7.56, 12.46], [-3.56, 8.82, 12.46], [0.0, 6.3, 12.46], [-3.56, 5.04, 14.24], [-1.78, 6.3, 14.24], [-1.78, 8.82, 14.24], [-1.78, 7.56, 16.02], [-3.56, 8.82, 16.02], [-3.56, 6.3, 16.02], [-3.56, 5.04, 17.8], [-1.78, 6.3, 17.8], [-1.78, 8.82, 17.8], [-1.78, 7.56, 19.58], [-3.56, 8.82, 19.58], [-3.56, 6.3, 19.58], [-3.55, 5.15, 21.33], [-1.78, 6.45, 21.34], [-5.26, 3.93, 21.48], [-1.83, 7.61, 23.11], [-3.7, 8.63, 22.93], [-3.34, 6.09, 23.27], [-3.16, 5.01, 25.14], [-1.33, 6.03, 25.61], [-2.65, 8.05, 25.04], [-3.56, 5.03, 7.32], [-5.34, 6.25, 7.07], [1.78, 3.82, 7.07], [-5.34, 7.55, 8.72], [-3.56, 8.8, 8.89], [0.0, 1.26, 8.89], [3.56, 5.04, 10.75], [-5.34, 6.3, 10.67], [1.78, 3.78, 10.67], [1.78, 2.52, 12.46], [0.0, 3.78, 12.46], [-3.56, 6.3, 12.46], [0.0, 0.0, 14.24], [-5.34, 6.3, 14.24], [1.78, 3.78, 14.24], [1.78, 2.52, 16.02], [0.0, 3.78, 16.02], [0.0, 1.26, 16.02], [0.0, 0.0, 17.8], [-5.34, 6.3, 17.8], [1.78, 3.78, 17.8], [1.78, 2.52, 19.58], [0.0, 3.78, 19.58], [0.0, 1.26, 19.58], [3.48, 5.06, 21.35], [-5.3, 6.47, 21.44], [1.76, 4.03, 21.12], [-5.32, 7.21, 23.44], [0.14, 3.56, 23.04], [-0.11, 1.09, 23.22], [-3.69, 9.82, 24.81], [-5.3, 5.66, 24.78], [1.75, 3.5, 24.99], [-3.56, 10.07, 7.32], [1.78, 6.25, 7.07], [-1.78, 3.82, 7.07], [-1.78, 2.52, 8.72], [0.0, 3.76, 8.89], [0.0, 6.3, 8.89], [-0.0, 5.04, 10.75], [-1.78, 1.26, 10.67], [-1.78, 3.78, 10.67], [-1.78, 2.52, 12.46], [-3.56, 3.78, 12.46], [0.0, 1.26, 12.46], [0.0, 5.04, 14.24], [-1.78, 1.26, 14.24], [-1.78, 3.78, 14.24], [-1.78, 2.52, 16.02], [-3.56, 3.78, 16.02], [0.0, 6.3, 16.02], [0.0, 5.04, 17.8], [-1.78, 1.26, 17.8], [-1.78, 3.78, 17.8], [-1.78, 2.52, 19.58], [-3.56, 3.78, 19.58], [0.0, 6.3, 19.58], [0.03, 5.01, 21.38], [-1.78, 1.43, 21.4], [-1.89, 3.92, 21.58], [-1.79, 2.49, 23.29], [-3.67, 3.53, 23.7], [-0.0, 6.12, 23.2], [0.18, 4.82, 24.81], [1.81, 6.09, 25.18], [-1.54, 3.69, 24.94], [-4.86, 6.05, 48.85], [-2.03, 6.64, 48.5], [0.99, 3.56, 48.66], [-3.9, 8.08, 48.27], [-1.06, 4.54, 48.26], [-1.23, 2.52, 47.24], [-2.02, 9.09, 47.3], [-2.97, 4.55, 46.97], [2.6, 4.88, 46.97], [-4.31, 6.99, 46.29], [-0.06, 5.42, 46.4], [-1.64, 1.3, 45.29], [-4.54, 4.76, 45.27], [-0.05, 7.69, 44.93], [-6.48, 6.14, 44.92], [-0.94, 3.42, 44.59], [-2.73, 8.45, 44.57], [1.73, 4.14, 44.24], [-2.52, 5.67, 44.28], [-0.22, 5.51, 43.88], [-4.46, 7.07, 43.87], [-4.65, 4.88, 42.82], [-1.78, 1.41, 42.83], [0.92, 2.09, 42.34], [-0.86, 7.12, 42.33], [-0.63, 4.34, 41.85], [-3.5, 7.8, 41.84], [-5.04, 3.71, 40.8], [-0.81, 2.13, 40.8], [-3.44, 10.1, 40.45], [-2.76, 3.51, 40.44], [-4.34, 5.81, 40.09], [1.0, 5.81, 40.09], [-1.67, 6.55, 39.73], [1.2, 3.07, 39.75], [-3.64, 7.91, 39.38], [-0.74, 4.44, 39.38], [-0.92, 2.24, 38.33], [-5.18, 3.82, 38.34], [-2.48, 4.49, 37.84], [-4.26, 9.53, 37.84], [-4.03, 6.74, 37.36], [0.22, 5.17, 37.35], [-1.31, 1.07, 36.31], [-4.21, 4.54, 36.31], [0.28, 7.47, 35.96], [-6.15, 5.91, 35.94], [-0.61, 3.17, 35.6], [-2.4, 8.21, 35.6], [2.06, 3.92, 35.23], [-2.2, 5.47, 35.26], [0.09, 5.27, 34.89], [-4.14, 6.85, 34.89], [-4.32, 4.64, 33.84], [-1.45, 1.18, 33.84], [-5.88, 6.89, 33.35], [-0.53, 6.89, 33.35], [-0.3, 4.11, 32.87], [-3.17, 7.57, 32.86], [-1.17, 8.5, 31.84], [-0.48, 1.91, 31.79], [-3.13, 9.87, 31.4], [-2.43, 3.27, 31.4], [-4.04, 5.56, 31.16], [1.36, 5.58, 31.09], [-1.36, 6.32, 30.81], [1.51, 2.85, 30.77], [-3.35, 7.67, 30.38], [-0.39, 4.24, 30.37], [-0.58, 2.03, 29.24], [-1.34, 8.6, 29.41], [-2.04, 4.53, 28.86], [-4.0, 9.08, 28.63], [-3.73, 6.42, 28.47], [0.64, 4.94, 28.38], [2.46, 5.8, 27.24], [-3.89, 4.37, 27.51], [-2.4, 2.63, 27.22], [-5.89, 5.62, 27.21], [-1.41, 7.77, 26.4]], "largest_force_eV_per_A": 0.054}, "notes_on_the_results": {"warnings": ["Alone, the slab of FeGa₃ has states deep in its gap, as a face that isn't fully reconstructed does. Its bare levels, the dipole and the work may therefore be far from a real surface's, and so may the line-up where the crystals hardly bond."]}, "run_times": ["structure search with the learned potential PET-MAD and D3 (179 atoms): 1,030 s on 16 vCPUs (AMD EPYC).", "r²SCAN+rVV10 potentials and edges of a bulk crystal in our DFT code, 2 runs (3 to 16 atoms): 7 s each on 16 vCPUs (AMD EPYC, Intel Xeon).", "HSE06 band edges of a bulk crystal in our DFT code (3 atoms): 8 s on 16 vCPUs (Intel Xeon).", "HSE06 band edges of a bulk crystal in our DFT code (16 atoms): 9 s on 60 vCPUs (AMD EPYC).", "r²SCAN+rVV10 relaxation of a slab in our DFT code, 8 runs (80 to 179 atoms): 100 to 3,393 s each on 16 vCPUs (AMD EPYC, Intel Xeon).", "r²SCAN+rVV10 single point of a slab in our DFT code, 7 runs (80 to 179 atoms): 134 to 665 s each on 16 vCPUs (AMD EPYC, Intel Xeon)."]}